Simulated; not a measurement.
{"property": "nucleation of a metal on a surface: a small cluster, flat against heaped", "metal": "Mn", "atoms": 5, "substrate": "bare GaAs(110)", "series": ["Mn clusters on bare GaAs(110), by the number of atoms", "Clusters of 5 atoms on bare GaAs(110), by the metal", "Clusters of 5 Mn atoms, by the substrate"], "slab": "The slab was cut from the bulk crystal, with 5 atomic layers and a bare, relaxed back. The lowest 2 are held. Its cell has 60 atoms.", "method": "Plane-wave PAW DFT, with a dipole correction, a 2×2 k-mesh shifted off Γ and 0.03 eV of Gaussian smearing, from which the energies are extrapolated to none. r²SCAN+rVV10 (cutoff 510 eV) chose the structures. PBEsol (420 eV) and rev-vdW-DF2 (420 eV) relaxed those again wherever they give a value, with no wider search. All are on r²SCAN+rVV10's lattice. In the DFT code each final energy had a search for lower electronic states with collinear spins, which doesn't try every magnetic order. There is no spin–orbit, zero-point or thermal term, and no vibrations were calculated. The free atom is in each method's lowest state, which needn't be the real atom's.", "search": "The learned potentials PET-MAD-S v1.6.0 and PET-OMat-S v1.0.0 (with D3) and a third one relaxed 570 random, grown and altered starts, and any that split or came within 4.3 Å of its periodic image was dropped. r²SCAN+rVV10 at 450 eV on a 1×1 k-mesh shifted off Γ began to relax 24 of their low structures, and went on with 7, of which 4 had the full settings. A potential also chose some of the relaxations' steps, but every structure here ends on DFT's own forces (at most 0.06 eV/Å, or 0.08 in the other relaxed methods).", "definitions": "A cluster is heaped if an atom sits on top of others, or stands over 1.2 Å above one and clearly further from the slab, so an upright one counts. Any other is called flat, and can be tilted, puckered or even three-dimensional. Either may be a saddle. One under which a bond of the slab has parted counts apart, as reacted. Reactions, alloying and defects weren't searched for. But for their difference, the energies are of the lower of flat and heaped, and a positive binding is a gain.", "known_errors": "This method missed our own marks against measurements. In r²SCAN+rVV10, dimers' binding on metals had a median error of 47% (0.09 eV; always guessing the measured median gives 34%), too strong in 6 of 14, with the right sign in 10 of 11 changes over 0.1 eV. Lone atoms' binding, nearly all on metals, had a median error of 26% (0.53 eV; always guessing the measured median gives 15%), too strong in 21 of 26, with the right sign in 48 of 62 changes over 0.1 eV. Whether the flat cluster of six is the lower gave the observed wetting in 50 of 59 pairs, and wrongly said 'wets' in 9 and 'does not wet' in 0, while guessing that metals alone are wetted gets 50. No nitride, silica or passivated face was among these. A search of twice the effort from another seed, on 25 random pairs of this sort, ended over 0.1 eV lower for 8 of 129 structures and as much higher for 1 (by at most 1.2 eV, or 11% of that one's binding against free atoms). It found 6 forms that the first hadn't, and missed 3. With a denser mesh (and a metal one layer thicker) or a wider sheet, the binding per atom of 12 clusters of four against free atoms moved by at most 0.09 eV (2%). Heaped less flat moved by at most 0.11 eV (10% of its mean size), but for one case whose new search missed the lowest heap, by 2.0 eV.", "doubts": ["Some of these results are doubtful; see the notes after them."], "note": "Its flat form's atoms differ in height by 1.6 Å, so that form isn't a level layer.", "energies_eV": {"heaped less flat, for the whole cluster (positive if flat is lower)": {"r²SCAN+rVV10": 0.71, "rev-vdW-DF2": 0.44}, "binding per atom, against lone adatoms": {"r²SCAN+rVV10": 0.22, "rev-vdW-DF2": 0.29}, "binding of the last atom, against a lone adatom": {"r²SCAN+rVV10": 0.3, "rev-vdW-DF2": -0.27}, "binding per atom, against free atoms": {"r²SCAN+rVV10": 2.55, "rev-vdW-DF2": 2.44}, "binding against two clusters, of 3 and 2 atoms": {"r²SCAN+rVV10": 0.39, "rev-vdW-DF2": -0.08}}, "agreement_on_the_sign": {"heaped less flat, for the whole cluster (positive if flat is lower)": "all 2 methods agree", "binding per atom, against lone adatoms": "all 2 methods agree"}, "changes_of_form": ["In PBEsol the flat cluster fell apart.", "In PBEsol the heaped cluster reacted with the surface."], "reacted_over_the_lowest_intact_in_r²SCAN+rVV10_eV": 0.08, "structures_in_r²SCAN+rVV10": {"surface_cell_ang": [[11.98, 0.0], [0.0, 11.3]], "flat": {"shape": "three-dimensional", "raised_atoms": 0, "distances_between_neighbours_ang": [2.65, 2.73, 2.75, 2.85], "each_atom's_nearest_in_the_slab_ang": ["As 2.48, As 2.58, Ga 2.59, As 2.74", "Ga 2.57, Ga 2.67, As 2.68", "As 2.52, Ga 2.66, Ga 2.69", "As 2.50, Ga 2.70", "As 2.60, As 2.78"], "heights_over_the_clean_slab's_highest_atom_but_H_ang": [0.24, 0.87, 0.69, 1.86, 1.3], "largest_move_of_a_slab_atom_but_H_ang": 0.84, "bader_charge_e": 2.89, "atoms'_Hirshfeld_moments_muB": [4.3, -4.2, 4.4, -4.8, 4.8], "moment_of_the_cell_muB": 5.0, "highest_filled_and_lowest_empty_level_on_the_mesh_from_the_vacuum_eV": [-4.55, -3.77], "binding_within_the_cluster_lifted_off_and_frozen_eV": 3.0, "binding_of_that_frozen_cluster_to_the_slab_eV": 9.78, "distance_to_its_periodic_image_ang": 5.0, "atoms_from_its_middle_ang": ["Mn 2.33 1.38 -0.75", "Mn -0.04 2.58 -0.12", "Mn 0.02 -3.68 -0.31", "Mn -0.25 -1.21 0.86", "Mn -2.06 0.93 0.31"], "nearest_slab_atoms_ang": ["As 3.96 -0.47 -1.00", "As 0.12 0.14 -1.21", "As -0.08 -6.06 -1.12", "Ga -2.18 3.65 -1.04", "Ga 2.06 3.93 -1.08", "As -3.83 -0.37 -1.09", "Ga 1.89 -1.91 -0.98", "Ga -1.93 -2.01 -1.09", "As 2.05 2.46 -3.25", "Ga 3.99 0.88 -3.20", "Ga 0.00 -4.78 -3.25"]}, "heaped": {"shape": "three-dimensional", "raised_atoms": 1, "distances_between_neighbours_ang": [2.61, 2.63, 2.68, 2.74], "each_atom's_nearest_in_the_slab_ang": ["As 2.62, Ga 2.74", "Ga 2.55, As 2.56, As 2.56, As 2.60, Ga 2.92", "Ga 2.53, As 2.57", "As 2.47, Ga 2.70, Ga 2.70", "As 2.50, Ga 2.72, Ga 2.79"], "heights_over_the_clean_slab's_highest_atom_but_H_ang": [1.97, -0.02, 0.84, 0.55, 1.79], "largest_move_of_a_slab_atom_but_H_ang": 0.86, "bader_charge_e": 2.71, "atoms'_Hirshfeld_moments_muB": [4.6, -4.0, 4.6, 4.5, -4.6], "moment_of_the_cell_muB": 5.0, "highest_filled_and_lowest_empty_level_on_the_mesh_from_the_vacuum_eV": [-4.48, -3.72], "binding_within_the_cluster_lifted_off_and_frozen_eV": 3.38, "binding_of_that_frozen_cluster_to_the_slab_eV": 8.68, "distance_to_its_periodic_image_ang": 5.4, "atoms_from_its_middle_ang": ["Mn 1.55 0.02 0.94", "Mn 1.35 1.70 -1.04", "Mn -1.09 2.61 -0.19", "Mn -0.95 -3.35 -0.48", "Mn -0.87 -0.97 0.76"], "nearest_slab_atoms_ang": ["As -0.91 -5.71 -1.20", "As -0.84 0.34 -1.37", "Ga -2.98 4.09 -0.99", "Ga 1.15 4.24 -1.11", "As 1.17 2.81 -3.34", "As 3.12 -0.15 -1.15", "Ga 1.02 -1.64 -1.17", "Ga -2.83 -1.50 -1.06", "Ga 3.16 1.31 -3.31", "Ga -0.85 -4.41 -3.29", "As -2.81 -2.90 -3.17", "Ga -0.90 1.47 -3.53"]}, "reacted": {"shape": "three-dimensional", "distances_between_neighbours_ang": [2.63, 2.64, 2.72, 2.74, 2.86, 2.88], "each_atom's_nearest_in_the_slab_ang": ["As 2.37, As 2.39, Ga 2.66", "Ga 2.28, As 2.41, As 2.46, As 2.47, Ga 2.50, Ga 2.53", "Ga 2.48, As 2.48, As 2.56, As 2.56, Ga 2.61, Ga 2.80", "As 2.49, As 2.52, Ga 2.66, As 2.77, Ga 2.82", "As 2.45, As 2.50, Ga 2.53, Ga 2.65, As 2.67, As 2.78"], "heights_over_the_clean_slab's_highest_atom_but_H_ang": [1.59, -0.53, -0.52, 0.24, -0.49], "slab_bonds_parted": {"As–Ga": 4}, "largest_move_of_a_slab_atom_but_H_ang": 1.74, "bader_charge_e": 3.01, "atoms'_Hirshfeld_moments_muB": [3.9, -2.3, 3.2, 4.0, 3.7], "moment_of_the_cell_muB": 13.0, "highest_filled_and_lowest_empty_level_on_the_mesh_from_the_vacuum_eV": [-4.5, -4.12], "distance_to_its_periodic_image_ang": 6.3, "atoms_from_its_middle_ang": ["Mn 0.79 0.40 1.53", "Mn 0.84 -1.16 -0.59", "Mn -1.15 0.72 -0.58", "Mn -3.20 -0.77 0.18", "Mn 2.72 0.80 -0.55"], "nearest_slab_atoms_ang": ["Ga 0.80 -3.41 -0.95", "As -0.93 -1.18 1.12", "As 2.66 -1.03 1.08", "As 0.78 0.69 -2.13", "Ga -3.32 1.87 -0.22", "Ga 2.89 -1.68 -1.92", "As -5.12 -2.37 -0.06", "Ga 0.80 2.41 -0.21", "Ga -1.24 -1.73 -1.92", "As -2.96 0.33 -2.35", "Ga 4.97 2.20 -0.64", "As 4.75 0.29 -2.22", "As 2.99 3.52 -0.01", "Ga -3.09 -3.28 -1.08", "As -1.35 3.48 0.00", "Ga -5.08 -0.98 -2.19"]}}, "lone_adatom": {"binding_against_the_free_atom_eV": {"r²SCAN+rVV10": 2.33, "PBEsol": 2.59, "rev-vdW-DF2": 2.15}, "in_r²SCAN+rVV10": {"each_atom's_nearest_in_the_slab_ang": ["Ga 2.51, As 2.68, As 2.68"], "heights_over_the_clean_slab's_highest_atom_but_H_ang": [0.55], "largest_move_of_a_slab_atom_but_H_ang": 0.72, "bader_charge_e": 0.76, "atoms'_Hirshfeld_moments_muB": [4.7], "moment_of_the_cell_muB": 5.0, "highest_filled_and_lowest_empty_level_on_the_mesh_from_the_vacuum_eV": [-4.83, -3.7]}}, "free_atom's_unpaired_electrons": {"r²SCAN+rVV10": 5.0, "PBEsol": 5.0, "rev-vdW-DF2": 5.0, "HSE06+D3(BJ)": 5.0}, "clean_slab_in_r²SCAN+rVV10": {"band_edges_from_the_vacuum_on_a_2x2_mesh_through_Gamma_eV": [-5.17, -4.16]}, "other_runs": "Those of the lone adatom, the clean slab and the other references are in this pair's record of two atoms, and each smaller cluster's in its own.", "notes_on_the_results": {"doubts": ["An atom of the flat cluster of 4 lies 0.6 Å below the slab's highest atom but H, and so in the surface or a hollow of it.", "Under the heaped cluster of 4, a slab atom over 4.5 Å away moved by 1.3 Å, so its energy may include a change of the surface itself.", "An atom of the heaped cluster of 4 lies 1.6 Å below the slab's highest atom but H, and so in the surface or a hollow of it.", "The lowest clusters of 2 and 4 lie at another depth than this size's, by over 1.5 Å. So a binding that counts from such a one includes a change of place, and can be large and of either sign.", "With 5 Mn a learned potential gave a lower structure that came too near its periodic image, such as an endless chain, so a larger cell may hold a lower and longer shape.", "With 3 and 4 Mn a reacted structure lies lower in r²SCAN+rVV10, so the intact ones that the energies use are only metastable.", "The program questioned the state or energy of the flat cluster of 4 in HSE06+D3(BJ) (dispersion_reference_change) and the heaped cluster of 4 in HSE06+D3(BJ) (dispersion_reference_change)."]}, "run_times": ["relaxations with a learned potential, and not DFT, 5 runs (65 atoms): 1 to 26 s each on one shared H100.", "search for a cluster's structures on the learned potential PET-MAD-S v1.6.0 (65 atoms): 868 s on 8 vCPUs (AMD EPYC).", "search for a cluster's structures on the learned potential PET-OMat-S v1.0.0 (65 atoms): 617 s on 8 vCPUs (AMD EPYC).", "r²SCAN+rVV10 points of a first look at a cluster, in the DFT code, 12 runs (65 atoms): 178 to 929 s each on 8 vCPUs (AMD EPYC, Intel Xeon).", "r²SCAN+rVV10 points of a first look at a cluster (first steps chosen on PET-MAD-S v1.6.0, corrected to them), in the DFT code, 6 runs (65 atoms): 410 to 692 s each on 8 vCPUs (AMD EPYC, Intel Xeon).", "r²SCAN+rVV10 points of a first look at a cluster (first steps chosen on PET-OMat-S v1.0.0, corrected to them), in the DFT code, 6 runs (65 atoms): 168 to 635 s each on 8 vCPUs (AMD EPYC, Intel Xeon).", "r²SCAN+rVV10 points that relax a cluster, in the DFT code, 5 runs (65 atoms): 177 to 656 s each on 8 vCPUs (AMD EPYC, Intel Xeon).", "r²SCAN+rVV10 points that relax a cluster (first steps chosen on PET-OMat-S v1.0.0, corrected to them), in the DFT code, 2 runs (65 atoms): 217 to 1,000 s each on 8 vCPUs (AMD EPYC, Intel Xeon).", "r²SCAN+rVV10 points that relax a cluster, with the search for lower states, in the DFT code, 3 runs (65 atoms): 836 to 1,351 s each on 16 vCPUs (AMD EPYC).", "r²SCAN+rVV10 points that relax a cluster, with the search for lower states (first steps chosen on PET-OMat-S v1.0.0, corrected to them), in the DFT code (65 atoms): 1,844 s on 16 vCPUs (AMD EPYC).", "PBEsol points that relax a cluster, with the search for lower states, in the DFT code, 3 runs (65 atoms): 585 to 937 s each on 16 vCPUs (AMD EPYC).", "rev-vdW-DF2 points that relax a cluster, with the search for lower states, in the DFT code, 2 runs (65 atoms): 754 to 1,329 s each on 16 vCPUs (AMD EPYC, Intel Xeon).", "r²SCAN+rVV10 single points of a cluster lifted off its slab, with the search for lower states, in the DFT code, 2 runs (5 atoms): 933 to 1,074 s each on 8 vCPUs (Intel Xeon)."]}